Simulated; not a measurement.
{"formula": "Ba2SiN2", "space_group": "Cmce", "property": "Bader charges", "method": {"name": "r²SCAN, with Bader's analysis of the density", "program": "our DFT code", "known_error": "In our tests on over 100 crystals, our DFT code's and VASP's mean charges of an element differed by 0.01 e in the median, and by about 0.3 e at most, in perchlorates, where our DFT code's match a calculation with all the electrons."}, "notes": ["A Bader charge is not an oxidation state: in a salt it's usually smaller, and in an alloy it also counts how the atoms share the space.", "Our own script averages the atoms' charges, and gives any maximum of the density on a bond between two like atoms of a non-metal or metalloid to those atoms.", "Electrons between the atoms, as in an electride, count as an atom's unless the density has a maximum there."], "caution": "The crystal's structure or ground state is in some doubt; see the notes after the results.", "structure": {"cell": {"a": 5.867, "b": 11.624, "c": 12.768}, "sites": [["Ba", "8f", 0, 0.0541, 0.1421], ["Ba", "8f", 0, 0.1424, 0.5754], ["Si", "8f", 0, 0.2357, 0.3374], ["N", "8f", 0, 0.0904, 0.3623], ["N", "8f", 0, 0.1671, 0.9374]], "relaxed_in": "r²SCAN", "starting_structure": "a guess, made by putting other elements into a known structure and scaling its cell"}, "values": {"mean_charges_e": {"Ba": 1.38, "Si": 1.42, "N": -2.09}, "mean_basin_volumes_Å3": {"Ba": 26.1, "Si": 17.5, "N": 19.6}}, "ground_state": {"method": "r²SCAN", "program": "our DFT code", "energy_above_hull_meV_per_atom": 201, "magnetic_order": "none"}, "notes_on_the_results": {"notes": ["The remaining notes are on the crystal's structure and ground state.", "The ground state's bands, in r²SCAN, touch or overlap only slightly, and that functional can close a real gap."]}, "run_times": {"this_property": ["Our DFT code, r²SCAN single point with Bader charges (20 atoms, 240 k-points): 15 s on 16 vCPUs (AMD EPYC)."]}}